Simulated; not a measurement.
{"property": "cleavage with guests", "host": "Co", "host_structure": "hcp", "plane": "(0 0 0 1)", "guest": "Ag on Co sites", "coverage": "4.78 per nm², which is 1 in 4 of the plane's own cells", "series": ["The cleavage of hcp Co on (0 0 0 1), with guests on Co sites, 1 in 4 cells", "The cleavage of hcp Co on (0 0 0 1), with Ag on Co sites"], "definition": "The guests lie in an ordered sheet at the cut. The work of separation is the energy to part the crystal at a cut, per unit area, and so is the sum of the two new faces' energies. The rigid one moves the two sides apart with no atom relaxed, and the traction is its slope with the opening. The relaxed work's change for each guest is the guest's energy on the new face less that in the crystal, which is the segregation energy in Rice and Wang's theory of embrittlement. A negative one weakens the crystal. The number of guests is fixed, as in a fast fracture, and every cell is neutral. The relaxed work takes them from their lowest form in the crystal to their lowest on a face, and the rigid one parts the crystal as it has relaxed around them. The rigid values are those of one cut. The cut one layer further along, or one that leaves the guests on the other half, can be weaker. Other defects of the same atoms in the crystal, such as an interstitial guest beside a vacancy, weren't searched, and may be lower. The z axis is the plane's normal, so a slab's upper face is (0 0 0 1).", "method": "PBEsol in VASP 6.6.1 (a patched build), on 32 sites that are 15.9 Å thick, in a cell of 4.91 × 4.91 Å at 60°, with about 12.5 Å of vacuum once they're apart. The learned potential PET-OMat ranked the plane's cuts, of which PBEsol's lowest was taken, and searched the clean faces for a reconstruction in this cell. It then relaxed the guest from the faces' outermost Co sites, and from each sort of Co site in the crystal, in 22 relaxations. PBEsol relaxed the lowest forms, and every value and structure here is DFT's. In the crystal the plane's lattice and the cell's lean were held, and its height relaxed on the coarser mesh, so the traction at no opening isn't quite zero. The guest was given no moment of its own in its relaxations. Proposed forms in which a layer peels off, or a whole dense plane of a clean face slides onto other sites, were left out, since in a metastable crystal they begin another phase. The slab's middle, with 8 of its atoms, was held as in the crystal. The rest was relaxed on 36 k-points, and the energy is on 81 k-points, with Methfessel–Paxton smearing of 0.16 eV and, where its faces differ, a dipole correction. A relaxation had that only if the slab has a gap and its two vacuum levels differ by over 1 eV. The closed cell has the same points in the plane, and its cut was opened by lengthening its third vector, with fewer points along that as it opens, which can move the curve's tail by up to 3% of the work. All values are from plane waves to 600 eV and the PAW datasets Co_sv_GW and Ag_sv_GW. Stresses were corrected for the basis's Pulay stress. The runs had collinear spin, from a ferromagnetic start. r²SCAN, RPBE and r²SCAN+rVV10 repeated the key energies, and the traction at PBEsol's peak, as single points on its structures, strained to their own lattices, but for r²SCAN+rVV10, which is on r²SCAN's. The other functionals had the starting moments of PBEsol's magnetic states, and tried no others. Bader's charges are from critic2. Neighbours are listed out to 2.98 Å, or to 1.22 times the nearest one's distance if that is more, and gaps are those on the k-mesh. There is no spin–orbit coupling, zero-point motion or temperature.", "known_errors": "On the cases calculated so far, the main method missed its check against published measurements, most of them taken from abstracts or at second hand: against solutes' measured enthalpies of segregation to elements' surfaces, the sign was right in 63 of 69. The size was off by 85% (0.33 eV) at the median of 30, and typically 1.7 times the measured one, and the order was right in 87% of the pairs whose measurements differ by over 30%. In a few tests, a finer k-mesh, a thicker slab or single points in a second code, our DFT code, moved a guest's change in the relaxed work by about 0.01 eV, or under 1% of its cell's work. A harder search of 9 random cases moved none by over 0.01 eV. Those forms are included, but a face, or a guest on a site, may have a lower one too. The changes in the rigid work and the traction depend far more on the guest's form, and on how it lies to the cut: with N in AlN, two equally low forms give the first as 0.0 and −1.0 eV. r²SCAN overstates ferromagnetic metals' moments, so PBEsol is the main method here.", "change_in_the_relaxed_work_eV_per_guest": {"PBEsol": -1.34, "r2SCAN": -1.33, "RPBE": -1.34, "r2SCAN+rVV10": -1.31}, "agreement_on_that_change": "The methods agree on the sign. They span 0.03 eV, or 2% of their mean size.", "change_in_the_relaxed_work_percent": {"PBEsol": -20.3, "r2SCAN": -23.0, "RPBE": -25.8, "r2SCAN+rVV10": -19.6}, "change_in_the_rigid_work_eV_per_guest": {"PBEsol": -0.87, "r2SCAN": -0.81, "RPBE": -0.83, "r2SCAN+rVV10": -0.8}, "change_in_the_peak_traction_percent": {"PBEsol": -11.3, "r2SCAN": -14.2, "RPBE": -13.3, "r2SCAN+rVV10": -13.0}, "agreement_on_the_traction's_change": "The methods agree on the sign. They span 2.9 percentage points, or 22% of their mean size.", "relaxed_work_of_separation_J_per_m2": {"with_guests": {"PBEsol": 4.04, "r2SCAN": 3.37, "RPBE": 2.82, "r2SCAN+rVV10": 4.08}, "clean": {"PBEsol": 5.07, "r2SCAN": 4.38, "RPBE": 3.8, "r2SCAN+rVV10": 5.07}}, "peak_traction_GPa": {"with_guests": {"PBEsol": 32.2, "r2SCAN": 29.8, "RPBE": 25.1, "r2SCAN+rVV10": 32.0}, "clean": {"PBEsol": 36.3, "r2SCAN": 34.7, "RPBE": 28.9, "r2SCAN+rVV10": 36.9}}, "cut": {"bonds_broken_in_the_cell": "12 Co–Co of 2.44 Å", "outermost_atoms": "4 Co on both faces", "gap_between_its_atomic_planes_ang": 1.98}, "perfect_crystal_PBEsol": {"space_group": "P6_3/mmc (194)", "conventional_cell_to_which_the_indices_refer": {"a_ang": 2.457, "c_ang": 3.969, "gamma": 120.0}, "atoms": [{"element": "Co", "neighbours_ang": "6 Co at 2.439, 6 Co at 2.457", "bader_charge_e": 0.0, "moment_muB": 1.64}]}, "guest_in_the_crystal_PBEsol": {"distance_from_the_cut's_middle_ang": 1.05, "neighbours_ang": "6 Co at 2.457, 6 Co at 2.543", "bader_charge_e": -0.32, "moment_muB": 0.13, "expansion_along_the_normal_ang": 0.17, "starts_on_the_coarser_mesh": [{"start": "one of the search's", "ended": "as the one given"}], "structure": {"cell_ang": [[4.915, 0.0, 0.0], [2.457, 4.256, 0.0], [0.0, 0.0, 16.049]], "atoms_ang": ["Co -1.229 -0.730 1.093", "Co -1.229 0.709 3.059", "Co -1.229 -0.710 5.037", "Co -1.229 0.709 7.021", "Co -1.229 -0.710 9.006", "Co -1.229 0.709 10.984", "Co -1.229 -0.730 12.950", "Co 0.018 1.429 1.093", "Co -0.003 2.839 3.041", "Co 0.001 1.419 5.037", "Co -0.001 2.838 7.021", "Co 0.001 1.419 9.006", "Co -0.003 2.839 11.002", "Co 0.018 1.429 12.950", "Co 0.015 2.829 15.046", "Co 1.229 -0.709 1.020", "Co 1.229 0.706 3.041", "Co 1.229 -0.709 5.048", "Co 1.229 0.708 7.021", "Co 1.229 -0.709 8.995", "Co 1.229 0.706 11.002", "Co 1.229 -0.709 13.023", "Co 1.229 0.726 15.046", "Co 2.440 1.429 1.093", "Co 2.460 2.839 3.041", "Co 2.456 1.419 5.037", "Co 2.459 2.838 7.021", "Co 2.456 1.419 9.006", "Co 2.460 2.839 11.002", "Co 2.440 1.429 12.950", "Co 2.443 2.829 15.046", "Ag -1.229 0.709 15.046"]}}, "guest_on_a_face_PBEsol": {"face": "upper", "height_over_the_host's_outermost_atom_ang": 0.64, "neighbours_ang": "6 Co at 2.538, 3 Co at 2.896", "bader_charge_e": -0.22, "moment_muB": 0.06, "work_function_eV": {"upper_face": 5.06, "lower_face": 5.12}, "moment_muB_per_cell": 49.41, "starts_on_the_coarser_mesh": [{"start": "one of the search's", "ended": "as the one given"}], "structure": {"cell_ang": [[4.915, 0.0, 0.0], [2.457, 4.256, 0.0], [0.0, 0.0, 26.4]], "atoms_ang": ["Co -1.229 -0.710 6.300", "Co -1.229 0.709 8.229", "Co -1.229 -0.710 10.235", "Co -1.229 0.709 12.203", "Co -1.229 -0.710 14.188", "Co -1.229 0.709 16.145", "Co -1.229 -0.690 18.154", "Co -0.001 1.418 6.300", "Co -0.001 2.837 8.225", "Co -0.001 1.418 10.235", "Co -0.001 2.837 12.203", "Co -0.001 1.418 14.188", "Co 0.007 2.832 16.174", "Co -0.018 1.408 18.154", "Co 0.002 2.835 20.053", "Co 1.228 -0.710 6.300", "Co 1.228 0.709 8.225", "Co 1.228 -0.710 10.237", "Co 1.228 0.709 12.203", "Co 1.228 -0.710 14.188", "Co 1.228 0.718 16.174", "Co 1.228 -0.710 18.115", "Co 1.228 0.711 20.053", "Co 2.457 1.418 6.300", "Co 2.456 2.837 8.225", "Co 2.457 1.418 10.235", "Co 2.457 2.837 12.203", "Co 2.457 1.418 14.188", "Co 2.448 2.832 16.174", "Co 2.474 1.408 18.154", "Co 2.454 2.835 20.053", "Ag -1.229 0.709 20.689"]}}, "clean_slab_PBEsol": {"work_function_eV": 5.13, "moment_muB_per_cell": 51.3, "largest_move_from_the_crystal's_sites_ang": 0.04}, "rigid_opening_with_guests_PBEsol": {"columns": ["opening_ang", "energy_J_per_m2", "traction_GPa", "largest_moment_muB"], "rows": ["0 | 0.0 | 0.33 | 1.66", "0.25 | 0.387 | 26.0 | 1.7", "0.45 | 0.98 | 31.8 | 1.72", "0.54 | 1.268 | 32.2 | 1.74", "0.65 | 1.621 | 31.7 | 1.74", "0.9 | 2.353 | 26.9 | 1.76", "1.4 | 3.412 | 15.7 | 1.77", "2.2 | 4.182 | 5.19 | 1.76", "apart | 4.483 | – | 1.76"]}, "rigid_opening_clean_PBEsol": {"columns": ["opening_ang", "energy_J_per_m2", "traction_GPa", "largest_moment_muB"], "rows": ["0 | 0.0 | -0.28 | 1.64", "0.25 | 0.416 | 28.7 | 1.7", "0.45 | 1.076 | 35.7 | 1.74", "0.54 | 1.403 | 36.3 | 1.75", "0.65 | 1.801 | 35.6 | 1.76", "0.9 | 2.638 | 30.7 | 1.77", "1.4 | 3.866 | 18.5 | 1.77", "2.2 | 4.782 | 6.15 | 1.76", "apart | 5.146 | – | 1.75"]}, "run_times": ["PBEsol relaxation of the crystal, in VASP (2 atoms): 621 s on 16 vCPUs (AMD EPYC).", "a search of cuts and their faces on the learned potential PET-OMat (8 atoms): 59 s on 16 vCPUs (Intel Xeon).", "PBEsol relaxation of a slab, in VASP (8 atoms): 302 s on 16 vCPUs (AMD EPYC).", "PBEsol relaxation of a slab, from a shake, in VASP (8 atoms): 1,439 s on 16 vCPUs (AMD EPYC).", "a search of faces in a wider cell on the learned potential PET-OMat (32 atoms): 174 s on 16 vCPUs (AMD EPYC).", "PBEsol relaxation of a slab, in VASP, 2 runs (32 atoms): 1,550 to 3,785 s each on 32 vCPUs (AMD EPYC).", "PBEsol relaxation of a slab, from a shake, in VASP (32 atoms): 11,668 s on 32 vCPUs (AMD EPYC).", "a search of a guest's sites on the learned potential PET-OMat (32 atoms): 67 s on 16 vCPUs (Intel Xeon).", "PBEsol single point of the closed cell, in VASP, 3 runs (32 atoms): 987 to 1,745 s each on 32 vCPUs (AMD EPYC, Intel Xeon).", "PBEsol single point of a slab, in VASP, 4 runs (32 atoms): 1,635 to 3,281 s each on 32 vCPUs (AMD EPYC).", "PBEsol single point of a partly opened cut, in VASP, 14 runs (32 atoms): 1,065 to 2,627 s each on 32 vCPUs (AMD EPYC, Intel Xeon).", "r²SCAN relaxation of the crystal, in VASP (2 atoms): 538 s on 16 vCPUs (AMD EPYC).", "r²SCAN single point of the closed cell, in VASP, 2 runs (32 atoms): 1,432 to 2,874 s each on 32 vCPUs (AMD EPYC).", "r²SCAN single point of a slab, in VASP, 4 runs (32 atoms): 1,884 to 4,050 s each on 32 vCPUs (AMD EPYC, Intel Xeon).", "r²SCAN single point of a partly opened cut, in VASP, 2 runs (32 atoms): 2,935 to 3,648 s each on 32 vCPUs (AMD EPYC).", "RPBE relaxation of the crystal, in VASP (2 atoms): 219 s on 16 vCPUs (AMD EPYC).", "RPBE single point of the closed cell, in VASP, 2 runs (32 atoms): 1,320 to 1,867 s each on 32 vCPUs (AMD EPYC).", "RPBE single point of a slab, in VASP, 4 runs (32 atoms): 1,266 to 2,448 s each on 32 vCPUs (Intel Xeon).", "RPBE single point of a partly opened cut, in VASP, 2 runs (32 atoms): 1,412 to 1,688 s each on 32 vCPUs (Intel Xeon).", "r²SCAN+rVV10 single point of the closed cell, in VASP, 2 runs (32 atoms): 2,152 to 2,396 s each on 32 vCPUs (Intel Xeon).", "r²SCAN+rVV10 single point of a slab, in VASP, 4 runs (32 atoms): 2,270 to 3,450 s each on 32 vCPUs (AMD EPYC, Intel Xeon).", "r²SCAN+rVV10 single point of a partly opened cut, in VASP, 2 runs (32 atoms): 3,358 to 3,941 s each on 32 vCPUs (AMD EPYC).", "PBEsol relaxation of the crystal with its guest, in VASP (32 atoms): 3,115 s on 32 vCPUs (AMD EPYC)."]}